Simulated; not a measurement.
{"material": "C2/c LaNbO₄(110) on Cmcm CaSO₄(001)", "family": "junctions of semiconductors and insulators", "design": {"substrate": "CaSO4", "film": "LaNbO4", "fit": 1}, "method": "One abrupt interface between two stoichiometric slabs in vacuum, at 0 K, with the film strained to the substrate. Indices are on the axes of each space group's standard setting. Each crystal was relaxed beforehand in r²SCAN+rVV10 in VASP. The learned potential PET-MAD ranked its faces and endings, and with D3 chose the arrangement, and but for magnetic metals and some other magnets set the film's thinning and inner displacements and each slab's far face, which DFT holds as they are. r²SCAN+rVV10 in our DFT code (PAW, 480 eV, dipole correction) relaxed up to 6 Å on each side of the interface, and the same atoms of each slab alone, for up to three pairs of endings. The values are those of the pair with the highest work of separation less the cost of its two cuts, which is the potential's less what the bare slabs gain in DFT. Band edges are those of the unstrained bulk crystals in HSE06, plus any spin–orbit shift from r²SCAN in VASP, lined up by the atoms' potentials in each slab's middle, and followed to the interface along any field there.", "check_against_measurements": {"summary": "The valence offsets were compared with published measurements on 103 pairs, whatever face was measured, and the conduction offsets on 40, many of them derived from measured gaps. They were 0.91 and 0.93 eV off (root mean square). Half of the valence offsets were within 0.38 eV, but 19 missed by over 1 eV, and the worst by 3.9 eV. Sorted afterwards, those with a face that is said to be made neutral by a partly filled plane, or with a warning of a field, did no better than predicting no change, and those with a gap of over 6 eV were about 1.2 eV off. The work and the dipole are unchecked. About a fifth of the library was added after this comparison: most of its magnets, ordered alloys and semimetals, every crystal of over 24 atoms, and those with Pr, Nd or a noble gas.", "properties": {"valence offset": {"bar": "missed, with a mean error in a change of 0.92 eV, against a bar of 0.35 and 1.76 for predicting no change", "least_change_taken_as_resolved": "0.95 eV"}, "conduction offset": {"bar": "missed, with a mean error in a change of 0.70 eV, against a bar of 0.35 and 1.42 for predicting no change", "least_change_taken_as_resolved": "0.95 eV"}}}, "known_limit": "Our DFT code often warns that a k-mesh, which is shifted off Γ, lacks the crystal's symmetry. For 107 bulk crystals with that warning, the HSE06 gaps were within 0.1 eV of VASP's. Its effect on the slabs is untested.", "warnings": ["Nothing tests how far the two crystals would react in time, or whether this interface could be grown. Other faces, endings or oxygen contents can give very different values."], "caution": "Some of these results are doubtful; see the notes after them.", "substrate": {"formula": "CaSO4", "space_group": "Cmcm", "lattice_lengths_A": [6.945, 6.18, 6.971], "face": "(001)", "cells_in_the_ending": 1, "outer_planes_before_relaxing": "O, CaSO₂ at 1.2 Å, O at 2.4 Å", "on_the_relaxed_bare_face": "each element's outermost atom lies at a depth of 0.0 Å for O, 1.1 Å for S and 1.2 Å for Ca", "hse06_gap_eV": 8.22, "r2scan_rvv10_gap_without_spin_orbit_coupling_eV": 6.95, "spin_orbit_coupling_included": false, "bare_ionisation_energy_eV": 8.57, "bare_electron_affinity_eV": 0.35}, "film": {"formula": "LaNbO4", "space_group": "C2/c", "lattice_lengths_A": [7.321, 11.467, 5.193], "face": "(110)", "cells_in_the_ending": 1, "outer_planes_before_relaxing": "LaO, O at 0.5 Å, O at 0.8 Å, NbO at 1.4 Å", "on_the_relaxed_bare_face": "each element's outermost atom lies at a depth of 0.0 Å for O, 0.4 Å for La and 1.3 Å for Nb", "note": "The lattice lengths are the unstrained crystal's, and the bare levels the strained film's.", "hse06_gap_eV": 5.26, "r2scan_rvv10_gap_without_spin_orbit_coupling_eV": 4.21, "spin_orbit_coupling_included": true, "bare_ionisation_energy_eV": 5.86, "bare_electron_affinity_eV": 0.59}, "fit": "2 cells of LaNbO₄(110) on 3 of CaSO₄(001), with [1-10] along [100], in 64.4 Å² and 204 atoms; the film is strained by +2.4% and −4.9% in the plane and +1.5% along its normal", "values": {"valence_offset_eV": 1.21, "conduction_offset_eV": -1.75, "work_of_separation_J_per_m2": 0.75, "shortest_distance_across_A": 2.37, "interface_dipole_eV": -1.51, "alignment": "straddling (type I), with the lower conduction edge in LaNbO₄ and the higher valence edge in LaNbO₄"}, "standard_errors": {}, "definitions": {"valence_offset_eV": "The film's valence edge less the substrate's.", "conduction_offset_eV": "The film's conduction edge less the substrate's.", "work_of_separation_J_per_m2": "The energy to part the interface into two relaxed slabs, with the film still strained.", "shortest_distance_across_A": "The shortest distance between an atom of the substrate and one of the film.", "interface_dipole_eV": "How far joining raises the film's levels against the substrate's, from where a common vacuum level puts them."}, "search": ["the learned potential PET-MAD, with D3's dispersion, relaxed 32 placings, and has a work of separation of 0.86 J/m² for this one", "CaSO₄ ends, before relaxing and in one cell of its face, in O, CaSO₂ at 1.2 Å, O at 2.4 Å", "LaNbO₄ ends, before relaxing and in one cell of its face, in LaO, O at 0.5 Å, O at 0.8 Å, NbO at 1.4 Å"], "other_endings": [], "bonding": "shortest distance across 2.37 Å (O–Ca, the film's atom first); contacts within 1.17 times their covalent radii and 0.7 Å of both atoms' shortest: O–Ca 4.7 per nm² at 2.37–2.46 Å, La–O 7.8 per nm² at 2.55–3.16 Å, La–S 1.6 per nm² at 3.28 Å", "structure": {"cell_A": [[5.188, 4.617, 0.0], [-8.757, 4.617, 0.0], [0.0, 0.0, 53.76]], "symbols": "O Ca S O O O O Ca S O O O O Ca S O O O O Ca S O O O O Ca S O O O O Ca S O O O O Ca S O O O O Ca S O O O O Ca S O O O O Ca S O O O O Ca S O O O O Ca S O O O O Ca S O O O O Ca S O O O O Ca S O O O O Ca S O O O O Ca S O O O O Ca S O O O La O O O Nb O O Nb O O O La La O O O Nb O O Nb O O O La La O O O Nb O O Nb O O O La La O O O Nb O O Nb O O O La La O O O Nb O O Nb O O O La La O O O Nb O O Nb O O O La La O O O Nb O O Nb O O O La La O O O Nb O O Nb O O O La", "substrate_atoms": 108, "positions_from_the_learned_potential_A": [[-0.25, 5.49, 6.68], [-2.97, 8.55, 7.9], [-0.86, 6.18, 7.81], [-2.35, 6.07, 7.8], [-0.58, 7.65, 7.79], [-0.32, 5.58, 9.05], [-2.72, 8.28, 10.17], [-0.07, 5.3, 11.34], [-2.13, 7.62, 11.36], [-5.85, 3.14, 11.36], [-2.44, 6.17, 11.36], [-2.73, 8.29, 12.53], [-0.3, 5.56, 13.66], [-2.95, 8.54, 14.84], [-0.89, 6.22, 14.84], [-2.36, 6.09, 14.84], [-5.77, 3.05, 14.84], [-0.3, 5.56, 16.02], [-2.73, 8.29, 17.14], [-0.07, 5.31, 18.32], [-2.14, 7.63, 18.32], [-5.86, 3.15, 18.32], [-2.45, 6.19, 18.32], [-2.73, 8.29, 19.5], [-0.3, 5.56, 20.63], [-2.97, 8.54, 21.8], [-0.89, 6.22, 21.81], [-2.36, 6.07, 21.83], [-5.78, 3.05, 21.83], [-0.29, 5.55, 23.0], [-2.98, 8.07, 24.12], [0.12, 5.54, 25.24], [-2.25, 7.55, 25.3], [-0.79, 7.74, 25.09], [-2.47, 6.08, 25.44], [-2.74, 8.27, 26.47], [-4.9, 5.49, 6.68], [1.14, 3.93, 7.9], [-5.51, 6.18, 7.81], [-7.0, 6.07, 7.8], [-5.23, 7.65, 7.79], [-4.97, 5.58, 9.05], [1.39, 3.66, 10.17], [-4.72, 5.3, 11.34], [1.98, 3.0, 11.36], [3.45, 3.14, 11.36], [1.67, 1.56, 11.36], [1.38, 3.67, 12.53], [-4.95, 5.56, 13.66], [1.15, 3.93, 14.84], [-5.54, 6.22, 14.84], [-7.01, 6.09, 14.84], [-5.23, 7.67, 14.84], [-4.95, 5.56, 16.02], [1.38, 3.67, 17.14], [-4.72, 5.31, 18.32], [1.97, 3.01, 18.32], [3.44, 3.15, 18.32], [1.66, 1.57, 18.32], [1.38, 3.67, 19.5], [-4.95, 5.56, 20.63], [1.15, 3.93, 21.78], [-5.55, 6.23, 21.81], [-7.02, 6.09, 21.82], [-5.24, 7.67, 21.8], [-4.96, 5.58, 23.0], [1.54, 3.71, 24.16], [-4.79, 5.14, 25.26], [1.89, 2.99, 25.38], [3.37, 3.05, 25.67], [1.58, 1.55, 25.3], [1.2, 3.62, 26.53], [-0.79, 0.87, 6.68], [-3.51, 3.93, 7.9], [-1.4, 1.57, 7.81], [2.3, 6.07, 7.8], [-1.12, 3.03, 7.79], [-0.86, 0.96, 9.05], [-3.26, 3.66, 10.17], [-0.61, 0.69, 11.34], [-2.67, 3.0, 11.36], [-1.2, 3.14, 11.36], [2.21, 6.17, 11.36], [-3.27, 3.67, 12.53], [-0.84, 0.95, 13.66], [-3.49, 3.93, 14.84], [-1.43, 1.61, 14.84], [2.29, 6.09, 14.84], [-1.12, 3.05, 14.84], [-0.84, 0.95, 16.02], [-3.27, 3.67, 17.14], [-0.61, 0.69, 18.32], [-2.68, 3.01, 18.32], [-1.21, 3.15, 18.32], [2.2, 6.19, 18.32], [-3.27, 3.67, 19.5], [-0.84, 0.95, 20.63], [-3.5, 3.94, 21.73], [-1.41, 1.6, 21.83], [2.3, 6.08, 21.85], [-1.11, 3.05, 21.82], [-0.8, 0.96, 23.02], [-3.26, 3.65, 24.0], [-0.6, 0.64, 25.43], [-2.61, 3.02, 25.16], [-1.18, 3.36, 25.27], [-2.77, 1.56, 25.11], [-3.32, 3.54, 26.36], [-5.04, 5.51, 46.74], [3.38, 3.28, 47.08], [-6.85, 3.94, 46.35], [0.08, 1.14, 46.12], [-1.41, 6.8, 45.77], [-3.18, 6.23, 45.46], [-6.0, 5.98, 44.77], [-7.73, 5.22, 44.59], [4.07, 4.15, 44.24], [-2.24, 8.23, 43.6], [0.37, 1.79, 43.32], [-4.1, 6.57, 43.21], [-5.75, 3.21, 41.9], [-5.89, 5.67, 41.82], [-2.54, 6.18, 41.37], [-4.4, 7.93, 41.05], [2.18, 2.19, 40.53], [0.49, 1.47, 40.31], [-6.82, 3.65, 39.75], [-3.32, 7.53, 39.53], [-5.5, 6.41, 39.01], [-2.98, 5.86, 38.69], [-4.01, 8.67, 38.24], [-4.96, 4.21, 38.16], [2.96, 3.18, 36.84], [-1.56, 7.96, 36.76], [0.98, 1.54, 36.31], [-5.26, 5.6, 35.99], [-7.43, 4.48, 35.47], [-3.94, 8.37, 35.25], [-2.49, 5.94, 34.69], [-4.18, 5.2, 34.47], [-6.35, 4.08, 33.95], [0.55, 1.22, 33.63], [-4.87, 6.34, 33.18], [3.85, 4.18, 33.06], [-6.62, 5.39, 31.75], [-2.24, 5.53, 31.55], [-3.0, 8.21, 31.72], [-0.98, 7.8, 30.07], [-2.99, 6.76, 30.37], [-4.78, 6.15, 30.36], [1.21, 1.45, 29.55], [-0.56, 0.88, 29.3], [-2.64, 6.03, 28.69], [-3.88, 8.31, 29.05], [-5.33, 4.73, 27.58], [-5.69, 6.93, 28.34], [-0.66, 3.2, 46.74], [-0.99, 5.59, 47.08], [-2.47, 1.63, 46.35], [-4.29, 3.44, 46.12], [2.97, 4.49, 45.77], [1.19, 3.92, 45.46], [-1.62, 3.68, 44.77], [-3.35, 2.91, 44.59], [-0.31, 6.46, 44.24], [2.14, 5.92, 43.6], [-4.01, 4.1, 43.32], [0.28, 4.26, 43.21], [-1.37, 0.9, 41.9], [-1.51, 3.36, 41.82], [1.84, 3.87, 41.37], [-0.02, 5.62, 41.05], [-2.2, 4.5, 40.53], [-3.89, 3.78, 40.31], [-2.45, 1.35, 39.75], [1.06, 5.23, 39.53], [-1.12, 4.11, 39.01], [1.4, 3.55, 38.69], [0.37, 6.36, 38.24], [-0.58, 1.9, 38.16], [-1.42, 5.49, 36.84], [2.82, 5.65, 36.76], [-3.4, 3.85, 36.31], [-0.88, 3.29, 35.99], [-3.06, 2.17, 35.47], [0.44, 6.06, 35.25], [1.89, 3.63, 34.69], [0.2, 2.89, 34.47], [-1.97, 1.77, 33.95], [-3.83, 3.53, 33.63], [-0.49, 4.03, 33.18], [-0.69, 6.48, 33.12], [-2.35, 3.15, 31.72], [1.99, 3.23, 31.76], [1.06, 6.02, 31.53], [-1.27, 1.15, 31.04], [1.17, 4.41, 30.62], [-0.5, 3.78, 30.06], [-3.34, 3.25, 29.3], [-5.05, 3.16, 28.58], [2.28, 4.49, 29.16], [-0.05, 6.21, 27.57], [-1.01, 1.7, 27.71], [-1.5, 4.23, 27.98]], "relaxed_positions_A": [[-0.25, 5.49, 6.68], [-2.97, 8.55, 7.9], [-0.86, 6.18, 7.81], [-2.35, 6.07, 7.8], [-0.58, 7.65, 7.79], [-0.32, 5.58, 9.05], [-2.72, 8.28, 10.17], [-0.07, 5.3, 11.34], [-2.13, 7.62, 11.36], [-5.85, 3.14, 11.36], [-2.44, 6.17, 11.36], [-2.73, 8.29, 12.53], [-0.3, 5.56, 13.66], [-2.95, 8.54, 14.84], [-0.89, 6.22, 14.84], [-2.36, 6.09, 14.84], [-5.77, 3.05, 14.84], [-0.3, 5.56, 16.02], [-2.73, 8.29, 17.14], [-0.07, 5.31, 18.32], [-2.14, 7.63, 18.32], [-5.86, 3.15, 18.32], [-2.45, 6.19, 18.32], [-2.73, 8.29, 19.5], [-0.3, 5.56, 20.63], [-2.97, 8.55, 21.83], [-0.89, 6.22, 21.82], [-2.36, 6.08, 21.82], [-5.78, 3.05, 21.82], [-0.29, 5.56, 22.99], [-2.99, 8.1, 24.11], [0.1, 5.55, 25.28], [-2.25, 7.56, 25.28], [-0.79, 7.75, 25.06], [-2.47, 6.1, 25.4], [-2.73, 8.27, 26.46], [-4.9, 5.49, 6.68], [1.14, 3.93, 7.9], [-5.51, 6.18, 7.81], [-7.0, 6.07, 7.8], [-5.23, 7.65, 7.79], [-4.97, 5.58, 9.05], [1.39, 3.66, 10.17], [-4.72, 5.3, 11.34], [1.98, 3.0, 11.36], [3.45, 3.14, 11.36], [1.67, 1.56, 11.36], [1.38, 3.67, 12.53], [-4.95, 5.56, 13.66], [1.15, 3.93, 14.84], [-5.54, 6.22, 14.84], [-7.01, 6.09, 14.84], [-5.23, 7.67, 14.84], [-4.95, 5.56, 16.02], [1.38, 3.67, 17.14], [-4.72, 5.31, 18.32], [1.97, 3.01, 18.32], [3.44, 3.15, 18.32], [1.66, 1.57, 18.32], [1.38, 3.67, 19.5], [-4.95, 5.56, 20.63], [1.16, 3.93, 21.81], [-5.55, 6.23, 21.81], [-7.02, 6.09, 21.8], [-5.24, 7.68, 21.79], [-4.96, 5.58, 23.0], [1.55, 3.72, 24.15], [-4.8, 5.15, 25.29], [1.88, 2.99, 25.38], [3.36, 3.05, 25.67], [1.57, 1.55, 25.28], [1.19, 3.62, 26.52], [-0.79, 0.87, 6.68], [-3.51, 3.93, 7.9], [-1.4, 1.57, 7.81], [2.3, 6.07, 7.8], [-1.12, 3.03, 7.79], [-0.86, 0.96, 9.05], [-3.26, 3.66, 10.17], [-0.61, 0.69, 11.34], [-2.67, 3.0, 11.36], [-1.2, 3.14, 11.36], [2.21, 6.17, 11.36], [-3.27, 3.67, 12.53], [-0.84, 0.95, 13.66], [-3.49, 3.93, 14.84], [-1.43, 1.61, 14.84], [2.29, 6.09, 14.84], [-1.12, 3.05, 14.84], [-0.84, 0.95, 16.02], [-3.27, 3.67, 17.14], [-0.61, 0.69, 18.32], [-2.68, 3.01, 18.32], [-1.21, 3.15, 18.32], [2.2, 6.19, 18.32], [-3.27, 3.67, 19.5], [-0.84, 0.95, 20.63], [-3.5, 3.94, 21.75], [-1.41, 1.61, 21.83], [2.3, 6.08, 21.83], [-1.12, 3.06, 21.81], [-0.81, 0.97, 23.01], [-3.27, 3.67, 24.0], [-0.62, 0.66, 25.51], [-2.63, 3.03, 25.15], [-1.19, 3.36, 25.25], [-2.79, 1.57, 25.09], [-3.32, 3.55, 26.35], [-5.06, 5.5, 46.76], [3.37, 3.27, 47.11], [-6.87, 3.92, 46.38], [0.07, 1.12, 46.15], [-1.42, 6.78, 45.79], [-3.2, 6.21, 45.49], [-6.01, 5.97, 44.8], [-7.74, 5.2, 44.62], [4.05, 4.14, 44.27], [-2.25, 8.22, 43.63], [0.36, 1.77, 43.35], [-4.11, 6.56, 43.24], [-5.76, 3.19, 41.93], [-5.9, 5.66, 41.85], [-2.56, 6.16, 41.4], [-4.42, 7.92, 41.08], [2.16, 2.18, 40.56], [0.47, 1.45, 40.34], [-6.84, 3.64, 39.78], [-3.33, 7.52, 39.56], [-5.51, 6.4, 39.04], [-2.99, 5.84, 38.72], [-4.02, 8.66, 38.27], [-4.97, 4.2, 38.19], [2.95, 3.17, 36.87], [-1.57, 7.94, 36.79], [0.96, 1.52, 36.34], [-5.27, 5.58, 36.02], [-7.45, 4.46, 35.5], [-3.95, 8.36, 35.28], [-2.51, 5.92, 34.72], [-4.19, 5.19, 34.5], [-6.37, 4.07, 33.98], [0.53, 1.2, 33.66], [-4.88, 6.33, 33.21], [3.83, 4.17, 33.11], [-6.64, 5.4, 31.8], [-2.23, 5.52, 31.54], [-3.03, 8.2, 31.72], [-1.01, 7.82, 30.07], [-3.0, 6.77, 30.38], [-4.79, 6.15, 30.37], [1.18, 1.45, 29.57], [-0.59, 0.88, 29.32], [-2.65, 6.04, 28.69], [-3.9, 8.32, 29.04], [-5.35, 4.73, 27.56], [-5.71, 6.93, 28.37], [-0.68, 3.19, 46.76], [-1.01, 5.58, 47.11], [-2.49, 1.62, 46.38], [-4.31, 3.43, 46.15], [2.96, 4.47, 45.79], [1.18, 3.91, 45.49], [-1.64, 3.66, 44.8], [-3.37, 2.9, 44.62], [-0.33, 6.45, 44.27], [2.13, 5.91, 43.63], [-4.02, 4.08, 43.35], [0.26, 4.25, 43.24], [-1.39, 0.88, 41.93], [-1.52, 3.35, 41.85], [1.82, 3.86, 41.4], [-0.04, 5.61, 41.08], [-2.21, 4.49, 40.56], [-3.91, 3.76, 40.34], [-2.46, 1.33, 39.78], [1.04, 5.21, 39.56], [-1.13, 4.09, 39.04], [1.39, 3.54, 38.72], [0.36, 6.35, 38.27], [-0.6, 1.89, 38.19], [-1.43, 5.48, 36.87], [2.81, 5.63, 36.79], [-3.41, 3.83, 36.34], [-0.89, 3.28, 36.02], [-3.07, 2.15, 35.5], [0.43, 6.05, 35.28], [1.87, 3.62, 34.72], [0.19, 2.88, 34.5], [-1.99, 1.76, 33.98], [-3.85, 3.51, 33.66], [-0.5, 4.02, 33.21], [-0.7, 6.47, 33.17], [-2.36, 3.13, 31.77], [1.96, 3.23, 31.78], [1.01, 6.04, 31.51], [-1.33, 1.13, 31.05], [1.15, 4.4, 30.64], [-0.51, 3.74, 30.06], [-3.37, 3.25, 29.29], [-5.08, 3.16, 28.57], [2.25, 4.49, 29.16], [-0.07, 6.21, 27.56], [-1.04, 1.68, 27.71], [-1.53, 4.23, 28.02]], "largest_force_eV_per_A": 0.074}, "notes_on_the_results": {"warnings": ["The joined cell has rearranged, moving an atom of O in LaNbO₄ by 1.2 Å, and another search could end elsewhere."]}, "run_times": ["structure search with the learned potential PET-MAD and D3 (204 atoms): 1,031 s on 16 vCPUs (AMD EPYC).", "r²SCAN+rVV10 potentials and edges of a bulk crystal in our DFT code, 2 runs (12 atoms): 5 to 7 s each on 16 vCPUs (AMD EPYC).", "HSE06 band edges of a bulk crystal in our DFT code, 2 runs (12 atoms): 8 to 18 s each on 16 vCPUs (AMD EPYC, Intel Xeon).", "r²SCAN+rVV10 relaxation of a slab in our DFT code, 3 runs (96 to 204 atoms): 90 to 1,047 s each on 16 vCPUs (AMD EPYC).", "r²SCAN+rVV10 single point of a slab in our DFT code, 3 runs (96 to 204 atoms): 35 to 217 s each on 16 vCPUs (AMD EPYC)."]}